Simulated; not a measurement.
{"property": "nucleation of a metal on a surface: a small cluster, flat against heaped", "metal": "Nb", "atoms": 4, "substrate": "monolayer 1T-HfS₂", "series": ["Nb clusters on monolayer 1T-HfS₂, by the number of atoms", "Clusters of 4 atoms on monolayer 1T-HfS₂, by the metal", "Clusters of 4 Nb atoms, by the substrate"], "slab": "It's one free-standing layer. Its cell has 48 atoms.", "method": "Plane-wave PAW DFT, with a dipole correction, a 2×2 k-mesh and 0.03 eV of Gaussian smearing, from which the energies are extrapolated to none. r²SCAN+rVV10 (cutoff 450 eV) chose the structures. PBEsol (420 eV) and rev-vdW-DF2 (420 eV) relaxed those again wherever they give a value, with no wider search. Each of these has its own lattice constant. HSE06+D3(BJ) (420 eV) gives single points on r²SCAN+rVV10's structures. In the DFT code each final energy had a search for lower electronic states with collinear spins, which doesn't try every magnetic order. There is no spin–orbit, zero-point or thermal term, and no vibrations were calculated. The free atom is in each method's lowest state, which needn't be the real atom's.", "search": "The learned potentials PET-MAD-S v1.6.0 and PET-OMat-S v1.0.0 (with D3) and a third one relaxed 490 random, grown and altered starts, and any that split or came within 4.3 Å of its periodic image was dropped. r²SCAN+rVV10 at 450 eV on a 1×1 k-mesh shifted off Γ began to relax 21 of their low structures, and went on with 4, of which 4 had the full settings. A potential also chose some of the relaxations' steps, but every structure here ends on DFT's own forces (at most 0.06 eV/Å, or 0.08 in the other relaxed methods).", "definitions": "A cluster is heaped if an atom sits on top of others, or stands over 1.2 Å above one and clearly further from the slab, so an upright one counts. Any other is called flat, and can be tilted, puckered or even three-dimensional. Either may be a saddle. One under which a bond of the slab has parted counts apart, as reacted. Reactions, alloying and defects weren't searched for. But for their difference, the energies are of the lower of flat and heaped, and a positive binding is a gain.", "known_errors": "This method missed our own marks against measurements. In r²SCAN+rVV10, dimers' binding on metals had a median error of 47% (0.09 eV; always guessing the measured median gives 34%), too strong in 6 of 14, with the right sign in 10 of 11 changes over 0.1 eV. Lone atoms' binding, nearly all on metals, had a median error of 26% (0.53 eV; always guessing the measured median gives 15%), too strong in 21 of 26, with the right sign in 48 of 62 changes over 0.1 eV. Whether the flat cluster of six is the lower gave the observed wetting in 50 of 59 pairs, and wrongly said 'wets' in 9 and 'does not wet' in 0, while guessing that metals alone are wetted gets 50. No nitride, silica or passivated face was among these. A search of twice the effort from another seed, on 25 random pairs of this sort, ended over 0.1 eV lower for 8 of 129 structures and as much higher for 1 (by at most 1.2 eV, or 11% of that one's binding against free atoms). It found 6 forms that the first hadn't, and missed 3. With a denser mesh (and a metal one layer thicker) or a wider sheet, the binding per atom of 12 clusters of four against free atoms moved by at most 0.09 eV (2%). Heaped less flat moved by at most 0.11 eV (10% of its mean size), but for one case whose new search missed the lowest heap, by 2.0 eV.", "doubts": ["Some of these results are doubtful; see the notes after them."], "note": "Its flat form's atoms differ in height by 1.7 Å, so that form isn't a level layer.", "energies_eV": {"heaped less flat, for the whole cluster (positive if flat is lower)": {"r²SCAN+rVV10": -0.52, "PBEsol": -0.59, "rev-vdW-DF2": -0.59, "HSE06+D3(BJ)": -0.41}, "binding per atom, against lone adatoms": {"r²SCAN+rVV10": 0.32, "PBEsol": 0.2, "rev-vdW-DF2": 0.32, "HSE06+D3(BJ)": 0.23}, "energy per atom over the bulk metal": {"r²SCAN+rVV10": 1.98, "PBEsol": 1.72, "rev-vdW-DF2": 1.81}, "binding per atom, against free atoms": {"r²SCAN+rVV10": 4.78, "PBEsol": 5.99, "rev-vdW-DF2": 5.54, "HSE06+D3(BJ)": 4.91}, "binding against two clusters, of 2 and 2 atoms": {"r²SCAN+rVV10": 1.33, "PBEsol": 1.05, "rev-vdW-DF2": 1.41, "HSE06+D3(BJ)": 1.08}}, "agreement_on_the_sign": {"heaped less flat, for the whole cluster (positive if flat is lower)": "all 4 methods agree", "binding per atom, against lone adatoms": "all 4 methods agree"}, "reacted_over_the_lowest_intact_in_r²SCAN+rVV10_eV": -0.26, "structures_in_r²SCAN+rVV10": {"surface_cell_ang": [[14.53, 0.0], [7.27, 12.59]], "flat": {"shape": "three-dimensional", "raised_atoms": 0, "distances_between_neighbours_ang": [2.39, 2.63, 2.63, 2.65, 2.65], "each_atom's_nearest_in_the_slab_ang": ["S 2.62", "S 2.44, S 2.47, S 2.48", "S 2.59, S 2.59, Hf 2.96", "S 2.44, S 2.47, S 2.48"], "heights_over_the_clean_slab's_highest_atom_but_H_ang": [2.81, 1.13, 1.71, 1.13], "largest_move_of_a_slab_atom_but_H_ang": 0.38, "bader_charge_e": 2.35, "atoms'_Hirshfeld_moments_muB": [0.0, 0.0, 0.0, 0.0], "moment_of_the_cell_muB": 0.0, "highest_filled_and_lowest_empty_level_on_the_mesh_from_the_vacuum_eV": [-4.35, -3.87], "binding_within_the_cluster_lifted_off_and_frozen_eV": 10.26, "binding_of_that_frozen_cluster_to_the_slab_eV": 8.35, "distance_to_its_periodic_image_ang": 10.6, "atoms_from_its_middle_ang": ["Nb 0.65 0.38 1.12", "Nb 1.25 -1.55 -0.57", "Nb -1.18 -0.68 0.02", "Nb -0.72 1.86 -0.57"], "nearest_slab_atoms_ang": ["S -0.62 4.03 -1.67", "S 3.18 -2.55 -1.67", "S -0.71 -2.68 -1.56", "S -2.67 0.73 -1.56", "S 1.37 0.79 -1.37", "Hf -0.54 -0.31 -2.84", "Hf 1.18 -3.45 -3.10", "Hf -2.40 2.75 -3.10", "Hf 1.18 2.71 -3.08", "Hf 2.94 -0.33 -3.08"]}, "heaped": {"shape": "three-dimensional", "raised_atoms": 1, "distances_between_neighbours_ang": [2.62, 2.62, 2.62, 3.0, 3.01, 3.03], "each_atom's_nearest_in_the_slab_ang": ["S 2.38, S 2.38, S 2.62", "S 2.38, S 2.38, S 2.60", "S 2.38, S 2.38, S 2.60", "S 3.81"], "heights_over_the_clean_slab's_highest_atom_but_H_ang": [1.04, 1.04, 1.04, 3.0], "largest_move_of_a_slab_atom_but_H_ang": 0.34, "bader_charge_e": 2.47, "atoms'_Hirshfeld_moments_muB": [0.0, 0.0, 0.0, 1.2], "moment_of_the_cell_muB": 2.0, "work_function_eV": 4.1, "binding_within_the_cluster_lifted_off_and_frozen_eV": 9.98, "binding_of_that_frozen_cluster_to_the_slab_eV": 9.15, "distance_to_its_periodic_image_ang": 11.5, "atoms_from_its_middle_ang": ["Nb 1.50 -0.87 -0.49", "Nb 0.01 1.74 -0.49", "Nb -1.50 -0.88 -0.49", "Nb -0.01 0.01 1.47"], "nearest_slab_atoms_ang": ["S 0.01 -2.43 -1.48", "S -2.09 1.20 -1.48", "S 2.11 1.21 -1.48", "S 0.01 4.16 -1.44", "S -3.60 -2.09 -1.44", "S 3.61 -2.08 -1.44", "Hf 0.01 -0.01 -2.83"]}, "reacted": {"shape": "three-dimensional", "distances_between_neighbours_ang": [2.49, 2.52, 2.69, 2.85, 3.04, 3.06], "each_atom's_nearest_in_the_slab_ang": ["S 2.50, S 2.53, S 2.62, S 2.69", "S 2.40, S 2.50, S 2.53", "S 2.39", "S 2.42, S 2.43, S 2.72"], "heights_over_the_clean_slab's_highest_atom_but_H_ang": [0.28, 0.82, 2.49, 0.83], "slab_bonds_parted": {"Hf–S": 2}, "largest_move_of_a_slab_atom_but_H_ang": 1.12, "bader_charge_e": 2.47, "atoms'_Hirshfeld_moments_muB": [0.0, 0.0, 0.0, 0.0], "moment_of_the_cell_muB": 0.0, "highest_filled_and_lowest_empty_level_on_the_mesh_from_the_vacuum_eV": [-4.36, -4.07], "distance_to_its_periodic_image_ang": 11.6, "atoms_from_its_middle_ang": ["Nb -1.37 -0.49 -0.82", "Nb 1.62 -0.52 -0.29", "Nb -0.20 -0.78 1.39", "Nb -0.05 1.79 -0.28"], "nearest_slab_atoms_ang": ["S 0.09 -2.49 -0.26", "S 2.19 1.63 -1.21", "S -2.44 1.77 -0.68", "S 3.74 -1.70 -1.04", "S -3.67 -1.73 -0.98", "S -1.69 -0.65 -3.49", "S 0.04 4.39 -1.08", "Hf 0.44 0.53 -2.86", "Hf 1.77 -2.69 -2.40", "Hf -1.93 -3.00 -2.44", "Hf -3.81 0.40 -2.50", "Hf 3.70 0.36 -2.75", "Hf -1.81 3.45 -2.58"]}}, "states_in_HSE06+D3(BJ)": {"flat": {"moment_of_the_cell_muB": 0.0, "highest_filled_and_lowest_empty_level_on_the_mesh_from_the_vacuum_eV": [-4.43, -3.6]}, "heaped": {"moment_of_the_cell_muB": 2.0, "work_function_eV": 3.98}, "clean slab": {"band_edges_from_the_vacuum_on_a_3x3_mesh_through_Gamma_eV": [-7.02, -4.89]}, "D3's_part_of_heaped_less_flat_which_can_jump_with_coordination_eV": -0.06}, "lone_adatom": {"binding_against_the_free_atom_eV": {"r²SCAN+rVV10": 4.46, "PBEsol": 5.79, "rev-vdW-DF2": 5.22, "HSE06+D3(BJ)": 4.68}, "in_r²SCAN+rVV10": {"each_atom's_nearest_in_the_slab_ang": ["S 2.37, S 2.37, S 2.37"], "heights_over_the_clean_slab's_highest_atom_but_H_ang": [0.88], "largest_move_of_a_slab_atom_but_H_ang": 0.2, "bader_charge_e": 1.05, "atoms'_Hirshfeld_moments_muB": [0.6], "moment_of_the_cell_muB": 1.0, "highest_filled_and_lowest_empty_level_on_the_mesh_from_the_vacuum_eV": [-5.15, -4.93]}}, "free_atom's_unpaired_electrons": {"r²SCAN+rVV10": 5.0, "PBEsol": 5.0, "rev-vdW-DF2": 5.0, "HSE06+D3(BJ)": 5.0}, "bulk_metal_cohesive_energy_eV": {"r²SCAN+rVV10": 6.76, "PBEsol": 7.7, "rev-vdW-DF2": 7.34}, "clean_slab_in_r²SCAN+rVV10": {"band_edges_from_the_vacuum_on_a_3x3_mesh_through_Gamma_eV": [-6.71, -5.08]}, "other_runs": "Those of the lone adatom, the clean slab and the other references are in this pair's record of two atoms, and each smaller cluster's in its own.", "notes_on_the_results": {"doubts": ["With 3 Nb, a flat structure that was about 1.0 eV lower on the rough settings didn't keep that form as it was relaxed further. So the flat one that is left lies high, and the energies that would rest on it are left out.", "With 3 and 4 Nb a reacted structure lies lower in r²SCAN+rVV10, so the intact ones that the energies use are only metastable.", "The program questioned the state or energy of the heaped cluster of 3 in r²SCAN+rVV10 (reoriented_spins), the heaped cluster in HSE06+D3(BJ) (excitonic_instability), the free atom in PBEsol (fractionally_occupied_shell) and the free atom in rev-vdW-DF2 (fractionally_occupied_shell)."]}, "run_times": ["relaxations with a learned potential, and not DFT, 5 runs (52 atoms): 1 to 18 s each on one shared H100.", "search for a cluster's structures on the learned potential PET-MAD-S v1.6.0 (52 atoms): 200 s on 8 vCPUs (AMD EPYC).", "search for a cluster's structures on the learned potential PET-OMat-S v1.0.0 (52 atoms): 273 s on 8 vCPUs (AMD EPYC).", "r²SCAN+rVV10 points of a first look at a cluster, in the DFT code, 14 runs (52 atoms): 14 to 27 s each on one H100.", "r²SCAN+rVV10 points of a first look at a cluster (first steps chosen on PET-OMat-S v1.0.0, corrected to them), in the DFT code, 4 runs (52 atoms): 20 to 24 s each on one H100.", "r²SCAN+rVV10 points of a first look at a cluster (first steps chosen on PET-MAD-S v1.6.0, corrected to them), in the DFT code, 3 runs (52 atoms): 22 to 24 s each on one H100.", "r²SCAN+rVV10 points that relax a cluster, in the DFT code, 2 runs (52 atoms): 12 to 13 s each on one H100.", "r²SCAN+rVV10 points that relax a cluster (first steps chosen on PET-OMat-S v1.0.0, corrected to them), in the DFT code (52 atoms): 26 s on one H100.", "r²SCAN+rVV10 points that relax a cluster (first steps chosen on PET-MAD-S v1.6.0, corrected to them), in the DFT code (52 atoms): 21 s on one H100.", "r²SCAN+rVV10 points that relax a cluster, with the search for lower states, in the DFT code, 2 runs (52 atoms): 28 to 31 s each on one H100.", "r²SCAN+rVV10 points that relax a cluster, with the search for lower states (first steps chosen on PET-OMat-S v1.0.0, corrected to them), in the DFT code (52 atoms): 37 s on one H100.", "r²SCAN+rVV10 points that relax a cluster, with the search for lower states (first steps chosen on PET-MAD-S v1.6.0, corrected to them), in the DFT code (52 atoms): 34 s on one H100.", "PBEsol points that relax a cluster, with the search for lower states, in the DFT code (52 atoms): 28 s on one H100.", "rev-vdW-DF2 points that relax a cluster, with the search for lower states, in the DFT code (52 atoms): 24 s on one H100.", "HSE06+D3(BJ) single point of a cluster on its slab, with the search for lower states, in the DFT code, 2 runs (52 atoms): 46 to 61 s each on one H100.", "r²SCAN+rVV10 single points of a cluster lifted off its slab, with the search for lower states, in the DFT code, 2 runs (4 atoms): 15 s each on one H100.", "PBEsol points that relax a cluster, with the search for lower states (first steps chosen on PET-OMat-S v1.0.0, corrected to them), in the DFT code (52 atoms): 51 s on one H100.", "rev-vdW-DF2 points that relax a cluster, with the search for lower states (first steps chosen on PET-OMat-S v1.0.0, corrected to them), in the DFT code (52 atoms): 37 s on one H100."]}